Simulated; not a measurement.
{"subject": "A substitution in water: the Si–O bond of SiH₂(SiH₃)–OH, attacked in water by OH⁻, with 3 further water molecules", "context": "The cluster is a free molecule that stands for one site of silicon, with no lattice to hold it. The etchant is met in TMAH, KOH and ammonia baths. Clusters and etchants are crossed systematically, so this needn't be a workable etch, and one step's rate isn't a film's etch rate.", "cluster_smiles": "[SiH3][SiH2:1][OH:2]", "etchant_smiles": "[OH-:3]", "numbered_atoms": "1 is the centre, 2 leaves it, and 3 or an atom like it attacks. Protons on N, O, S and halogens are free to move, so the names are of the starting forms.", "total_charge": -1, "method": {"search": "A learned potential (OrbMol-v2), with a correction for the solvent that we fitted to DFT, searched at random for the complexes, intermediates and saddles, with protons passing directly or by way of the other molecules. It kept only paths on which the named etchant breaks the named bond, though a water may bind the centre too, and which leave the cluster's other bonds whole. So an attack by another of the molecules, on another bond or on a capping group may be faster. Most of that search ran on a quicker network that we taught to copy the potential, which then refined the lowest. All structures are closed shells, so no path by way of radicals, or of the solid's own electrons and holes, was searched.", "structures_and_vibrations": "B3LYP-D4 in PySCF, in a C-PCM continuum of water with SMD's radii (but at least 2 Å for metals), then converged the lowest candidates, followed each saddle downhill to both its ends by relaxations in short steps, and gave the vibrations, by differences of its forces. Its basis is def2-SVP on H to F, and def2-TZVP on heavier atoms without the main groups' f functions, with diffuse functions on N, chalcogens and halogens. Every structure, vibration and energy here is from DFT or beyond. ", "energies": "Final energies are single points by PySCF, in the def2-TZVPD basis with density fitting, in SMD's continuum of water at 25 °C, with SMD18's radii for Br and I and at least 2 Å for each metal. Elements past Kr have def2's scalar-relativistic core potentials, and there is no other relativity, no spin–orbit coupling and no counterpoise correction. The second continuum is C-PCM, with 1.2 times the van der Waals radii (1.32 Å for H, and at least 2.4 Å for metals) and no surface tensions. The values in a vacuum are on the same structures. There most ions with two or more negative charges don't bind their last electrons, which only the basis holds in. CCSD(T) is a composite estimate of its basis limit in a vacuum, with ωB97M-V's solvation energy added: Hartree–Fock in quadruple zeta, MP2's correlation extrapolated from triple and quadruple zeta (both by PySCF), and Psi4's DLPNO-CCSD(T) less its local MP2 in triple zeta, with its normal cut-offs, but for a tight one on pairs and looser ones on triples. The bases are jun-cc-pV(n+d)Z for H, B to F and Al to Cl, cc-pwCVnZ for the d block, and aug-cc-pwCVnZ less its highest diffuse shell for the heavier p block, with core potentials from Cu on. The d block's outer cores and the heavier p block's d shells are correlated, and other cores are frozen. On 14 small reactions of ours, the local approximation was 0.014 eV (0.6% of their mean size) from canonical CCSD(T) on average, and at most 0.04 eV (3%), and bound every complex a little too weakly.", "charges_and_bond_orders": "Charges, Wiberg's bond orders (both in intrinsic atomic orbitals) and frontier levels are ωB97M-V's in SMD. Atoms are numbered by their lines in that point's own structure, and angles are in degrees.", "free_energies": "A free energy adds to each method's energy the zero-point and thermal terms of a rigid rotor and harmonic oscillator, with Grimme's free-rotor entropy for soft modes, at 1 mol/L. Each state is the lowest arrangement that was found for it, with no symmetry number or entropy of conformers, so values are for one bond. Changes of conformer and of hydrogen bonds, the moves of protons away from an intermediate's centre or within the reactants' and products' complexes, and a metal's uptake of water are all taken to be fast.", "barriers_and_rates": "The barrier is the largest rise in free energy along the path, from the separate reactants, their complex, or any intermediate that is reached before that rise's top. B3LYP-D4, with estimated thermal terms, judges which minima off the path are so reached. But where such a minimum seemed deep enough to raise the barrier, and its way in lay within about 30 kJ/mol of that top, ωB97M-V at 25 °C settles it for all methods. Every method's barrier is along the path that is lowest by ωB97M-V, which needn't be its own lowest. Rates are Eyring's, with no tunnelling or recrossing. The continuum is that of pure water at 25 °C at every temperature, which is a rough stand-in for a hot or concentrated bath, and its own entropy is counted in the energy. Bringing molecules together costs a gas's entropy here, so a barrier from the separate reactants probably grows too fast with temperature, by roughly 15 kJ/mol in 100 K, and these rates give no reliable activation energy."}, "known_errors": "These calculations missed their check against measurements, in every method. On 31 measured rates of molecules in water, ωB97M-V's barriers are 13 kJ/mol (17%) off on average, which is over a hundredfold in rate. It orders 49 of 53 clearly different pairs of molecules' rates rightly, but its differences are about as far off as the measured ones are large. Against 19 etch rates of Si, Ge and their compounds, each taken as one site's barrier, it's 27 kJ/mol (30%) off, and orders only 16 of 21 clear pairs rightly, so it doesn't predict selectivities. Its 22 activation energies are 30 kJ/mol (51%) too low on average. No molecule tested an oxidation, fluoride's attack on Si, or any bond of Si or Ge but Si–O, and nothing tested HfO₂, ZrO₂, a low-k film or any III–V compound but AlN. For Si–O bonds, ωB97M-V's barriers are 13 kJ/mol (19%) too high on average for four methylsiloxanes with H₃O⁺ and OH⁻, but 30 (30%) too low against six etch rates of silica. Water's own path also runs in such a bath, so a barrier above water's doesn't mean that this etchant slows the step. In our own tests, three new searches in place of the one, with an earlier and less thorough way of following them up, moved 102 barriers by 4 kJ/mol (6%) on average, 13 of them by over 10, and by at most 26. Converging and vibrating the structures again in a triple-zeta basis on every atom moved 21 smaller cases' barriers by 1.2 kJ/mol (1.4%) on average, and by at most 4. The forces leave out the grid's response. Adding it, on a finer grid, moved 34 structures' free energies by 0.3 kJ/mol on average (0.4% of a typical barrier), and by at most 3.", "separate_reactants": {"about": "The zero of every level is the cluster alone at 1 mol/L, and the etchant together with its waters at 1 mol/L, each in the continuum.", "cluster": {"centre": "Si2", "centre's_charge": 0.87, "centre's_neighbours": [{"atoms": "Si2–O1", "group": "OH, which leaves", "length_ang": 1.669, "bond_order": 0.75, "charge": -0.92, "hydrogen_bonds_accepted": 0}, {"atoms": "Si2–Si3", "group": "SiH₃", "length_ang": 2.346, "bond_order": 0.99, "charge": 0.37, "angle_from_the_leaving_atom": 106}, {"atoms": "Si2–H5", "group": "H", "length_ang": 1.489, "bond_order": 0.91, "charge": -0.18, "angle_from_the_leaving_atom": 110}, {"atoms": "Si2–H6", "group": "H", "length_ang": 1.489, "bond_order": 0.9, "charge": -0.18, "angle_from_the_leaving_atom": 111}], "highest_filled_eV": -10.13, "lowest_empty_eV": 0.879}, "etchant_with_its_waters": {"molecules": "OH⁻ + 3 H₂O", "highest_filled_eV": -9.85}}, "mechanism": "associative: the centre takes a new group, and the bond breaks afterwards", "lowest_path_found": [{"point": "the reactants' complex", "molecules": "Si₂H₅O⁻ + 4 H₂O", "free_energy_at_25_C_kJ_per_mol": {"ωB97M-V": -10.2, "PBE0-D3(BJ)": -11.2, "r²SCAN-D4": -17.1, "LC-ωPBE-D3(BJ)": -4.1, "CCSD(T)": -12.0, "ωB97M-V in C-PCM": -14.5}, "energy_without_thermal_terms_by_ωB97M-V_kJ_per_mol": -76.4, "centre": "Si2", "centre's_charge": 0.88, "centre's_neighbours": [{"atoms": "Si2–O3", "group": "O, which leaves", "length_ang": 1.612, "bond_order": 0.91, "charge": -1.04, "hydrogen_bonds_accepted": 3}, {"atoms": "Si2–Si1", "group": "SiH₃", "length_ang": 2.362, "bond_order": 0.94, "charge": 0.3, "angle_from_the_leaving_atom": 112}, {"atoms": "Si2–H11", "group": "H", "length_ang": 1.5, "bond_order": 0.88, "charge": -0.21, "angle_from_the_leaving_atom": 113}, {"atoms": "Si2–H12", "group": "H", "length_ang": 1.5, "bond_order": 0.88, "charge": -0.21, "angle_from_the_leaving_atom": 113}]}, {"point": "saddle 1", "what": "Between the two ends of its descents, Si2–O6 forms.", "unstable_mode_per_cm": "45i", "that_mode_mostly_changes": ["Si2–O6"], "free_energy_at_25_C_kJ_per_mol": {"ωB97M-V": 40.2, "PBE0-D3(BJ)": 42.1, "r²SCAN-D4": 33.5, "LC-ωPBE-D3(BJ)": 47.5, "CCSD(T)": 46.9, "ωB97M-V in C-PCM": 33.5}, "energy_without_thermal_terms_by_ωB97M-V_kJ_per_mol": -31.8, "centre": "Si2", "centre's_charge": 0.88, "centre's_neighbours": [{"atoms": "Si2–O3", "group": "OH, which leaves", "length_ang": 1.662, "bond_order": 0.76, "charge": -0.93, "hydrogen_bonds_accepted": 0}, {"atoms": "Si2–Si1", "group": "SiH₃", "length_ang": 2.341, "bond_order": 0.96, "charge": 0.34, "angle_from_the_leaving_atom": 116}, {"atoms": "Si2–O6", "group": "OH", "length_ang": 2.669, "bond_order": 0.1, "charge": -0.92, "hydrogen_bonds_accepted": 2, "angle_from_the_leaving_atom": 83}, {"atoms": "Si2–H11", "group": "H", "length_ang": 1.486, "bond_order": 0.89, "charge": -0.19, "angle_from_the_leaving_atom": 115}, {"atoms": "Si2–H12", "group": "H", "length_ang": 1.503, "bond_order": 0.87, "charge": -0.21, "angle_from_the_leaving_atom": 100}]}, {"point": "intermediate 1", "what": "an adduct", "molecules": "Si₂H₇O₂⁻ + 3 H₂O", "free_energy_at_25_C_kJ_per_mol": {"ωB97M-V": 11.8, "PBE0-D3(BJ)": 17.1, "r²SCAN-D4": 14.4, "LC-ωPBE-D3(BJ)": 18.0, "CCSD(T)": 17.3, "ωB97M-V in C-PCM": 7.1}, "energy_without_thermal_terms_by_ωB97M-V_kJ_per_mol": -62.1, "centre": "Si2", "centre's_charge": 0.9, "centre's_neighbours": [{"atoms": "Si2–O3", "group": "OH, which leaves", "length_ang": 1.849, "bond_order": 0.48, "charge": -0.93, "hydrogen_bonds_accepted": 1}, {"atoms": "Si2–Si1", "group": "SiH₃", "length_ang": 2.371, "bond_order": 0.92, "charge": 0.26, "angle_from_the_leaving_atom": 92}, {"atoms": "Si2–O6", "group": "OH", "length_ang": 1.85, "bond_order": 0.48, "charge": -0.93, "hydrogen_bonds_accepted": 1, "angle_from_the_leaving_atom": 172}, {"atoms": "Si2–H11", "group": "H", "length_ang": 1.497, "bond_order": 0.89, "charge": -0.21, "angle_from_the_leaving_atom": 92}, {"atoms": "Si2–H12", "group": "H", "length_ang": 1.489, "bond_order": 0.88, "charge": -0.21, "angle_from_the_leaving_atom": 86}]}, {"point": "saddle 2", "what": "Between the two ends of its descents, Si2–O3 breaks.", "unstable_mode_per_cm": "127i", "that_mode_mostly_changes": ["Si2–O3"], "free_energy_at_25_C_kJ_per_mol": {"ωB97M-V": 35.9, "PBE0-D3(BJ)": 39.1, "r²SCAN-D4": 33.3, "LC-ωPBE-D3(BJ)": 42.6, "CCSD(T)": 40.7, "ωB97M-V in C-PCM": 31.0}, "energy_without_thermal_terms_by_ωB97M-V_kJ_per_mol": -34.1, "centre": "Si2", "centre's_charge": 0.87, "centre's_neighbours": [{"atoms": "Si2–O3", "group": "OH, which leaves", "length_ang": 2.429, "bond_order": 0.16, "charge": -0.91, "hydrogen_bonds_accepted": 2}, {"atoms": "Si2–Si1", "group": "SiH₃", "length_ang": 2.342, "bond_order": 0.95, "charge": 0.33, "angle_from_the_leaving_atom": 78}, {"atoms": "Si2–O4", "group": "OH", "length_ang": 1.681, "bond_order": 0.73, "charge": -0.92, "hydrogen_bonds_accepted": 0, "angle_from_the_leaving_atom": 80}, {"atoms": "Si2–H11", "group": "H", "length_ang": 1.485, "bond_order": 0.89, "charge": -0.19, "angle_from_the_leaving_atom": 77}, {"atoms": "Si2–H12", "group": "H", "length_ang": 1.509, "bond_order": 0.85, "charge": -0.23, "angle_from_the_leaving_atom": 176}]}, {"point": "the products' complex", "molecules": "Si₂H₅O⁻ + 4 H₂O", "free_energy_at_25_C_kJ_per_mol": {"ωB97M-V": -14.4, "PBE0-D3(BJ)": -16.3, "r²SCAN-D4": -20.7, "LC-ωPBE-D3(BJ)": -10.2, "CCSD(T)": -16.5, "ωB97M-V in C-PCM": -17.3}, "energy_without_thermal_terms_by_ωB97M-V_kJ_per_mol": -73.8, "centre": "Si2", "centre's_charge": 0.88, "centre's_neighbours": [{"atoms": "Si2–O3", "group": "OH₂, which leaves", "length_ang": 3.791, "bond_order": 0, "charge": -0.87, "hydrogen_bonds_accepted": 0}, {"atoms": "Si2–Si1", "group": "SiH₃", "length_ang": 2.361, "bond_order": 0.94, "charge": 0.3}, {"atoms": "Si2–O4", "group": "O", "length_ang": 1.614, "bond_order": 0.9, "charge": -1.03, "hydrogen_bonds_accepted": 3}, {"atoms": "Si2–H11", "group": "H", "length_ang": 1.499, "bond_order": 0.88, "charge": -0.2}, {"atoms": "Si2–H12", "group": "H", "length_ang": 1.5, "bond_order": 0.88, "charge": -0.21}]}], "barrier": {"at_25_C_kJ_per_mol": {"ωB97M-V": 50.4, "PBE0-D3(BJ)": 53.3, "r²SCAN-D4": 50.6, "LC-ωPBE-D3(BJ)": 51.7, "CCSD(T)": 58.9, "ωB97M-V in C-PCM": 48.1}, "range_over_the_methods_kJ_per_mol": 10.8, "that_range_as_percent_of_ωB97M-V's_barrier": 21, "by_ωB97M-V_it_runs": "from the reactants' complex to saddle 1", "its_parts_by_ωB97M-V_kJ_per_mol": {"energy_in_a_vacuum": 36.5, "the_continuum": 8.0, "zero_point_energy": -1.5, "thermal_enthalpy": -5.1, "minus_T_times_entropy": 12.5}, "the_same_rise_by_the_structures'_B3LYP-D4_kJ_per_mol": 58.7}, "rates": [{"celsius": 25, "barrier_by_ωB97M-V_kJ_per_mol": 50.4, "log10_of_the_rate_per_second_with_1_mol_per_L_of_etchant": {"ωB97M-V": 4.0, "PBE0-D3(BJ)": 3.5, "r²SCAN-D4": 3.9, "LC-ωPBE-D3(BJ)": 3.7, "CCSD(T)": 2.5, "ωB97M-V in C-PCM": 4.4}, "log10_of_the_dilute_rate_constant_from_the_separate_reactants_by_ωB97M-V_L_per_mol_s": 5.7}, {"celsius": 80, "barrier_by_ωB97M-V_kJ_per_mol": 52.1, "log10_of_the_rate_per_second_with_1_mol_per_L_of_etchant": {"ωB97M-V": 5.2, "PBE0-D3(BJ)": 4.7, "r²SCAN-D4": 5.1, "LC-ωPBE-D3(BJ)": 4.2, "CCSD(T)": 3.9, "ωB97M-V in C-PCM": 5.5}}], "starts_in_the_search": 9675, "series": ["Si–OH, with H or SiH₃ on the centre, in which what changes is the number of SiH₃ groups on the centre", "SiH₂(SiH₃)–OH with each etchant"], "structures_ang": {"the separate cluster": ["O 1.200 1.192 0.939", "Si -0.329 0.684 0.506", "Si -0.036 -1.177 -0.893", "H 1.281 1.957 1.530", "H -1.120 0.325 1.715", "H -1.060 1.772 -0.199", "H 0.677 -2.265 -0.173", "H -1.366 -1.682 -1.326", "H 0.752 -0.807 -2.098"], "the reactants' complex": ["Si -0.498 -2.093 2.446", "Si -0.095 0.185 1.974", "O 0.104 0.450 0.396", "O 0.301 0.730 -3.170", "O -1.222 2.064 -1.194", "O 2.269 1.279 -0.947", "O 0.094 -1.468 -1.403", "H 0.643 -2.958 2.030", "H -1.707 -2.598 1.734", "H -0.717 -2.329 3.904", "H -1.244 0.957 2.552", "H 1.095 0.593 2.790", "H 0.065 -0.776 -0.672", "H 0.248 -0.131 -2.697", "H -0.744 1.488 -0.520", "H -0.935 2.969 -1.001", "H 1.519 0.983 -0.360", "H 1.876 1.198 -1.835", "H -0.794 -1.854 -1.419", "H -0.257 1.312 -2.608"], "saddle 1": ["Si -0.092 -2.588 0.011", "Si -1.602 -0.925 0.670", "O -1.882 0.284 -0.436", "O -0.173 2.274 -1.443", "O 0.403 2.560 1.271", "O 0.854 0.119 0.687", "O 1.913 0.438 -1.605", "H -0.772 -3.904 -0.206", "H 0.559 -2.247 -1.283", "H 0.970 -2.841 1.023", "H -1.404 -0.462 2.068", "H -2.963 -1.562 0.695", "H 0.595 1.695 -1.660", "H 0.019 2.572 -0.523", "H 0.587 1.551 1.118", "H -1.169 0.899 -0.722", "H -0.417 2.597 1.784", "H 1.357 -0.361 1.359", "H 1.538 0.230 -0.662", "H 1.680 -0.331 -2.145"], "intermediate 1": ["Si -0.045 -1.730 0.510", "Si 1.257 -0.253 -0.811", "O 2.255 0.277 0.654", "O -2.164 0.578 -1.655", "O 0.535 1.629 2.184", "O 0.180 -0.530 -2.289", "O -1.746 2.202 0.619", "H -1.227 -1.049 1.118", "H 0.707 -2.326 1.657", "H -0.604 -2.881 -0.265", "H 2.448 -0.862 -1.483", "H 0.934 1.191 -0.980", "H -2.767 -0.139 -1.407", "H -1.318 0.119 -1.931", "H 0.270 1.045 2.910", "H 1.214 1.106 1.666", "H 2.707 -0.449 1.109", "H 0.121 -1.455 -2.570", "H -0.937 1.934 1.109", "H -1.821 1.590 -0.146"], "saddle 2": ["Si 0.080 -1.226 2.454", "Si -0.980 0.577 1.400", "O 0.929 0.198 -0.054", "O -0.231 2.080 1.480", "O 0.331 -1.903 -1.434", "O -0.726 -0.159 -3.350", "O 0.617 1.902 -1.993", "H -0.576 -1.624 3.737", "H 1.493 -0.892 2.790", "H 0.092 -2.441 1.594", "H -1.617 0.232 0.104", "H -2.167 0.904 2.271", "H 1.807 0.171 0.354", "H 0.574 2.061 0.935", "H 0.593 -1.108 -0.845", "H -0.292 -2.418 -0.901", "H -0.315 0.647 -2.962", "H -0.434 -0.867 -2.731", "H 0.780 1.270 -1.209", "H 0.040 2.595 -1.640"], "the products' complex": ["Si 0.478 -2.951 -1.216", "Si 0.323 -1.748 0.810", "O 1.954 1.674 0.801", "O 0.055 -0.176 0.558", "O -0.423 0.774 -1.844", "O -1.600 1.396 1.842", "O -1.455 3.014 -0.465", "H -0.790 -2.896 -1.998", "H 0.786 -4.392 -0.981", "H 1.555 -2.409 -2.094", "H -0.753 -2.397 1.628", "H 1.595 -2.005 1.563", "H 1.255 0.964 0.717", "H 1.508 2.484 0.514", "H -0.217 0.370 -0.944", "H 0.442 0.936 -2.247", "H -0.965 0.747 1.405", "H -1.114 1.749 2.602", "H -1.087 2.315 -1.050", "H -1.546 2.551 0.398"]}, "run_times": ["search by a learned potential (OrbMol-v2) plus a model of solvation, 2 runs (11 to 20 atoms): 298 to 1,035 s each on 16 vCPUs (AMD EPYC, Intel Xeon).", "convergence of saddles, with the descents to their ends, by B3LYP-D4 in C-PCM water, in PySCF, 2 runs (20 atoms): 295 to 332 s each on 8 vCPUs (AMD EPYC).", "relaxation of the lowest candidates by B3LYP-D4 in C-PCM water, in PySCF, 3 runs (20 atoms): 188 to 253 s each on 8 vCPUs (Intel Xeon).", "vibrations by B3LYP-D4 in C-PCM water, in PySCF, 5 runs (20 atoms): 227 to 330 s each on 16 vCPUs (AMD EPYC, Intel Xeon).", "search by a learned potential (OrbMol-v2) plus a model of solvation, 2 runs (3 to 9 atoms): 10 to 26 s each on 4 vCPUs (AMD EPYC).", "relaxation of the lowest candidates by B3LYP-D4 in C-PCM water, in PySCF, 3 runs (3 to 11 atoms): 17 to 108 s each on 4 vCPUs (AMD EPYC).", "vibrations by B3LYP-D4 in C-PCM water, in PySCF, 3 runs (3 to 11 atoms): 7 to 101 s each on 4 vCPUs (AMD EPYC).", "def2-TZVPD single points in PySCF, in four functionals in SMD water, and in ωB97M-V also in C-PCM and a vacuum, 8 runs (3 to 20 atoms): 18 to 418 s each on 4 vCPUs (AMD EPYC)."]}